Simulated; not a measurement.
{"material": "Fm-3m Fe₃Si(110) on F-43m AlAs(110)", "family": "metals on semiconductors and insulators", "design": {"substrate": "AlAs", "film": "Fe3Si", "fit": 1}, "method": "One abrupt interface between two stoichiometric slabs in vacuum, at 0 K, with the film strained to the substrate. Indices are on the axes of each space group's standard setting. Each crystal was relaxed beforehand in r²SCAN+rVV10 in VASP. The learned potential PET-MAD ranked its faces and endings, and with D3 chose the arrangement, and but for magnetic metals and some other magnets set the film's thinning and inner displacements and each slab's far face, which DFT holds as they are. r²SCAN+rVV10 in our DFT code (PAW, 480 eV, dipole correction) relaxed up to 6 Å on each side of the interface, and the same atoms of each slab alone, for up to three pairs of endings. The values are those of the pair with the highest work of separation less the cost of its two cuts, which is the potential's less what the bare slabs gain in DFT. Band edges are those of the unstrained bulk crystals in HSE06, plus any spin–orbit shift from r²SCAN in VASP, lined up by the atoms' potentials in each slab's middle, and followed to the interface along any field there.", "check_against_measurements": {"summary": "The barriers were compared with published measurements on 249 pairs, whatever face was measured and with a pair's two barriers related by its measured gap, and were 0.45 eV off for electrons and 0.53 for holes (root mean square), with the largest misses on wide gaps. Their differences between two substrates under one metal beat predicting none, though for electrons only narrowly without the gaps of over 5 eV, but those between two metals on one substrate didn't: they were 0.44 eV off against 0.38, though 70% of those measured at 0.2 eV or more had the right sign. The works were compared with those of 62 pairs, mostly from liquid drops on ceramics or glass and then raised by 28% (the median by which the solid metals' calculated surface energies exceed their liquids' measured surface tensions), and were 0.76 J/m² too high on average, most of all on nitrides, SiC and diamond, and their differences were worse than predicting none (1.04 against 0.54 J/m²). The dipole is unchecked. Where two metals' barriers were calculated to differ by 0.65 eV or more, the measured difference was typically a third of that, so a ranking of metals is the calculation's, and may not hold in real contacts. The 25 electron barriers that were calculated at 0.6 eV or less, with 1.5 eV or more for holes, were 0.5 eV too low on average. About a fifth of the library was added after this comparison: most of its magnets, ordered alloys and semimetals, every crystal of over 24 atoms, and those with Pr, Nd or a noble gas. Eleven electron barriers with those metals, seven of them Cr's, were then 0.77 eV off, or 0.43 without Cr on BN, which was 2.2 eV too low. Three more were stopped unfinished.", "properties": {"electron barrier": {"bar": "missed, with an error in a change of substrate of 0.63 eV, against a bar of 0.40 and 1.31 for predicting no change", "least_change_taken_as_resolved": "0.65 eV"}, "hole barrier": {"bar": "missed, with an error in a change of substrate of 0.80 eV, against a bar of 0.40 and 1.71 for predicting no change", "least_change_taken_as_resolved": "0.8 eV"}}, "failed": {"a barrier's change between two metals on one substrate": "an error of 0.44 eV, against a bar of 0.40 and 0.38 for predicting no change", "work of separation": "an error in a change of 1.04 J/m², against a bar of 0.45 and 0.54 for predicting no change"}}, "known_limit": "Against measurements of liquid metals on crystals with a gap, this method's works of separation did worse than predicting no change. They are those of ideal, clean faces, and can be many times the measured ones, above all on diamond, SiC and nitrides. Our DFT code often warns that a k-mesh, which is shifted off Γ, lacks the crystal's symmetry. For 107 bulk crystals with that warning, the HSE06 gaps were within 0.1 eV of VASP's. Its effect on the slabs is untested.", "warnings": ["r²SCAN often makes a magnetic metal's moments too large, as it may Fe₃Si's.", "Nothing tests how far the two crystals would react in time, or whether this interface could be grown. Other faces, endings or oxygen contents can give very different values."], "substrate": {"formula": "AlAs", "space_group": "F-43m", "lattice_lengths_A": [5.667, 5.667, 5.667], "face": "(110)", "cells_in_the_ending": 1, "outer_planes_before_relaxing": "AlAs, AlAs at 2.0 Å", "on_the_relaxed_bare_face": "each element's outermost atom lies at a depth of 0.0 Å for As and 0.7 Å for Al", "hse06_gap_eV": 1.98, "r2scan_rvv10_gap_without_spin_orbit_coupling_eV": 1.76, "spin_orbit_coupling_included": true, "bare_ionisation_energy_eV": 5.74, "bare_electron_affinity_eV": 3.76}, "film": {"formula": "Fe3Si", "space_group": "Fm-3m", "lattice_lengths_A": [5.609, 5.609, 5.609], "face": "(110)", "cells_in_the_ending": 1, "outer_planes_before_relaxing": "Fe₃Si, Fe₃Si at 2.0 Å", "on_the_relaxed_bare_face": "each element's outermost atom lies at a depth of 0.0 Å for Fe and 0.1 Å for Si", "note": "The lattice lengths are the unstrained crystal's, and the bare levels the strained film's.", "bare_work_function_eV": 4.8}, "fit": "1 cell of Fe₃Si(110) on 1 of AlAs(110), with [1-10] along [1-10], in 22.7 Å² and 42 atoms; the film is strained by +1.1% and +1.1% in the plane and −1.1% along its normal", "values": {"electron_barrier_eV": 0.47, "hole_barrier_eV": 1.51, "work_of_separation_J_per_m2": 2.33, "shortest_distance_across_A": 2.4, "interface_dipole_eV": 0.56}, "standard_errors": {}, "definitions": {"electron_barrier_eV": "The substrate's conduction edge less the Fermi level.", "hole_barrier_eV": "The Fermi level less the substrate's valence edge.", "work_of_separation_J_per_m2": "The energy to part the interface into two relaxed slabs, with the film still strained.", "shortest_distance_across_A": "The shortest distance between an atom of the substrate and one of the film.", "interface_dipole_eV": "How far joining raises the film's levels against the substrate's, from where a common vacuum level puts them."}, "search": ["the learned potential PET-MAD, with D3's dispersion, relaxed 32 placings, and has a work of separation of 2.53 J/m² for this one", "AlAs ends, before relaxing and in one cell of its face, in AlAs, AlAs at 2.0 Å", "Fe₃Si ends, before relaxing and in one cell of its face, in Fe₃Si, Fe₃Si at 2.0 Å", "the potential has no spin, and was given Cr in place of Fe", "in the search, magnetic Fe₃Si kept its bulk's structure throughout"], "other_endings": [], "bonding": "shortest distance across 2.40 Å (Fe–As, the film's atom first); contacts within 1.17 times their covalent radii and 0.7 Å of both atoms' shortest: Fe–As 17.6 per nm² at 2.40–2.88 Å, Si–Al 4.4 per nm² at 2.48 Å, Fe–Al 13.2 per nm² at 2.61–2.82 Å", "magnetism": ["bulk Fe₃Si is ferromagnetic, with 2.1 to 2.6 µB on Fe and 6.5 µB for each formula unit, which came lowest from 10 collinear starts in VASP's r²SCAN before it was relaxed, by 89 meV for each magnetic atom; longer and non-collinear orders weren't tried, and the real crystal's may differ", "in our DFT code's spheres, which differ from VASP's, its magnetic atoms nearest the interface have 2.4 to 2.8 µB on Fe, against 2.8 µB on Fe at the bare face; inside the slab they have 2.2 to 2.7 µB on Fe", "with spins started as in the bulk, the joined cell has 42.2 µB, and its parts 43.2"], "moments_of_the_structures_atoms_bohr_magnetons": [0.0, -0.0, 0.0, -0.0, -0.0, 0.0, 0.0, -0.0, -0.0, 0.0, 0.0, -0.0, 0.0, 0.0, 0.01, 0.0, -0.0, 0.03, 2.84, 2.69, 2.69, -0.11, 2.65, 2.17, 2.16, -0.09, 2.66, 2.19, 2.22, -0.09, 2.65, 2.24, 2.24, -0.09, 2.73, 2.04, 2.0, -0.09, 2.83, 2.52, 2.4, -0.05], "structure": {"cell_A": [[4.007, 0.0, 0.0], [0.0, 5.667, 0.0], [0.0, 0.0, 43.2]], "symbols": "Al As Al As Al As Al As Al As Al As Al As Al As Al As Fe Fe Fe Si Fe Fe Fe Si Fe Fe Fe Si Fe Fe Fe Si Fe Fe Fe Si Fe Fe Fe Si", "substrate_atoms": 18, "positions_from_the_learned_potential_A": [[4.0, 5.24, 8.24], [2.0, 4.08, 7.56], [2.0, 2.85, 9.68], [4.01, 1.43, 9.79], [0.0, 5.65, 11.79], [2.0, 4.22, 11.76], [2.0, 2.83, 13.78], [0.0, 1.42, 13.78], [0.0, 0.0, 15.78], [2.0, 4.25, 15.78], [2.0, 2.83, 17.79], [0.0, 1.42, 17.79], [0.0, 5.66, 19.76], [2.0, 4.26, 19.8], [2.01, 2.83, 21.77], [0.0, 1.43, 21.77], [3.9, 0.08, 23.76], [1.88, 4.12, 23.86], [2.29, 1.36, 35.64], [0.28, 5.61, 35.64], [0.28, 2.78, 35.64], [2.29, 4.2, 35.64], [0.28, 4.2, 33.68], [2.29, 2.78, 33.68], [2.29, 5.61, 33.68], [0.28, 1.36, 33.68], [2.29, 1.36, 31.72], [0.28, 5.61, 31.72], [0.28, 2.78, 31.72], [2.29, 4.2, 31.72], [0.28, 4.2, 29.76], [2.29, 2.78, 29.76], [2.29, 5.61, 29.76], [0.28, 1.36, 29.76], [2.29, 1.36, 27.8], [0.28, 5.61, 27.8], [0.28, 2.78, 27.8], [2.29, 4.2, 27.8], [0.28, 4.2, 25.84], [2.29, 2.78, 25.84], [2.29, 5.61, 25.84], [0.28, 1.36, 25.84]], "relaxed_positions_A": [[4.0, 5.24, 8.24], [2.0, 4.08, 7.56], [2.0, 2.85, 9.68], [4.01, 1.43, 9.79], [0.0, 5.65, 11.79], [2.0, 4.22, 11.76], [2.0, 2.83, 13.78], [0.0, 1.42, 13.78], [0.0, 0.0, 15.78], [2.0, 4.25, 15.78], [2.0, 2.83, 17.79], [0.0, 1.42, 17.79], [0.0, 5.67, 19.79], [2.01, 4.26, 19.78], [2.02, 2.83, 21.77], [0.02, 1.42, 21.78], [4.02, 0.17, 23.87], [2.0, 4.12, 23.85], [2.16, 1.32, 35.69], [0.16, 5.57, 35.69], [0.16, 2.74, 35.69], [2.16, 4.15, 35.69], [0.16, 4.15, 33.73], [2.16, 2.74, 33.73], [2.16, 5.57, 33.73], [0.16, 1.32, 33.73], [2.16, 1.32, 31.77], [0.16, 5.57, 31.77], [0.16, 2.74, 31.77], [2.16, 4.15, 31.77], [0.15, 4.16, 29.82], [2.15, 2.74, 29.8], [2.15, 5.57, 29.8], [0.15, 1.31, 29.77], [2.13, 1.32, 27.83], [0.13, 5.52, 27.83], [0.12, 2.78, 27.85], [2.13, 4.15, 27.79], [0.1, 4.1, 25.82], [2.1, 2.62, 25.73], [2.11, 5.66, 25.73], [0.1, 1.34, 26.05]], "largest_force_eV_per_A": 0.076}, "run_times": ["structure search with the learned potential PET-MAD and D3 (42 atoms): 110 s on 16 vCPUs (Intel Xeon).", "r²SCAN+rVV10 potentials and edges of a bulk crystal in our DFT code (2 atoms): 4 s on 16 vCPUs (AMD EPYC).", "HSE06 band edges of a bulk crystal in our DFT code (2 atoms): 6 s on 16 vCPUs (AMD EPYC).", "r²SCAN+rVV10 relaxation of a slab in our DFT code, 3 runs (18 to 42 atoms): 20 to 708 s each on 16 vCPUs (AMD EPYC, Intel Xeon).", "r²SCAN+rVV10 single point of a slab in our DFT code, 3 runs (18 to 42 atoms): 12 to 247 s each on 16 vCPUs (AMD EPYC, Intel Xeon)."]}